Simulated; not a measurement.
{"series": "Adsorption of the monoaminosilanes on Si(100)-(2×1), with one NH₂ and one H on each dimer, and every NH₂ on the same side of the row", "what_changes": "the amino group", "about": "These values are gathered from the members' own records, and the series may have further members that aren't given here. A pair of members is compared in the methods that have both. The methods disagree on it if two put it in opposite orders, each by more than any stated margin, and it's otherwise too close to tell if one is within that margin. Signs are counted likewise. A percentage is null where the mean size is within the margin. Agreement between methods doesn't show that they're right.", "quantities": [{"quantity": "adsorption energy, in eV", "methods_and_checks": ["Plane-wave PAW DFT, with one adsorbate in a periodic slab's cell. A learned potential proposed the poses, r²SCAN+rVV10 relaxed the best, and the other functionals took its lowest structure, which they relaxed again on metals and left as it was elsewhere, so another form may be lower in them. Each value is for the lowest structure found in which the adsorbate stays whole, counted from the clean slab and the free adsorbate, and is negative for binding. A member that reacted in every start, or in effect in its lowest structure, is missing. Reactions weren't searched for and no barrier was calculated, so a member with no remark on a lower product may be only metastable too. Members can also differ in their cell, as each one's coverage shows, and unlike surfaces in their slab's thickness and in how fully they're ended."], "members": [{"member": "SiH3(NMe2)", "note": "0.8 per nm²; no bond to the surface; its class is unchecked against measurements", "r²SCAN+rVV10": -0.39, "rev-vdW-DF2": -0.36, "RPBE-D3": -0.36, "HSE06-D3": -0.47, "ωB97M-V": -0.45}, {"member": "SiH3(NiPr2)", "note": "0.8 per nm²; no bond to the surface; its class is unchecked against measurements", "r²SCAN+rVV10": -0.5, "rev-vdW-DF2": -0.47, "RPBE-D3": -0.46, "HSE06-D3": -0.6, "ωB97M-V": -0.61}, {"member": "SiH3(NSi2H6)", "note": "0.8 per nm²; no bond to the surface; its class is unchecked against measurements", "r²SCAN+rVV10": -0.51, "rev-vdW-DF2": -0.48, "RPBE-D3": -0.47, "HSE06-D3": -0.71, "ωB97M-V": -0.66}], "agreement": {"margin": 0.05, "all methods": {"on_each_member's_sign": {"agree": 3, "disagree": 0}, "on_each_pair's_order": {"agree": 2, "disagree": 0, "too_close_to_tell": 1}}, "rev-vdW-DF2 against r²SCAN+rVV10": {"on_each_member's_sign": {"agree": 3, "disagree": 0}, "on_each_pair's_order": {"agree": 2, "disagree": 0, "too_close_to_tell": 1}, "mean_difference": 0.03, "mean_absolute_difference_as_percent_of_the_mean_size": 6.4, "mean_absolute_difference_in_changes_between_members_as_percent_of_their_mean_size": 0.0}, "RPBE-D3 against r²SCAN+rVV10": {"on_each_member's_sign": {"agree": 3, "disagree": 0}, "on_each_pair's_order": {"agree": 2, "disagree": 0, "too_close_to_tell": 1}, "mean_difference": 0.0367, "mean_absolute_difference_as_percent_of_the_mean_size": 7.9, "mean_absolute_difference_in_changes_between_members_as_percent_of_their_mean_size": 8.3}, "HSE06-D3 against r²SCAN+rVV10": {"on_each_member's_sign": {"agree": 3, "disagree": 0}, "on_each_pair's_order": {"agree": 2, "disagree": 0, "too_close_to_tell": 1}, "mean_difference": -0.127, "mean_absolute_difference_as_percent_of_the_mean_size": 27.1, "mean_absolute_difference_in_changes_between_members_as_percent_of_their_mean_size": 100.0}, "ωB97M-V against r²SCAN+rVV10": {"on_each_member's_sign": {"agree": 3, "disagree": 0}, "on_each_pair's_order": {"agree": 2, "disagree": 0, "too_close_to_tell": 1}, "mean_difference": -0.107, "mean_absolute_difference_as_percent_of_the_mean_size": 22.9, "mean_absolute_difference_in_changes_between_members_as_percent_of_their_mean_size": 75.0}}}]}